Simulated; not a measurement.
{"formula": "V5Cu4Si4", "space_group": "I4/m", "property": "magnetic ground state among collinear orders", "method": {"name": "r²SCAN", "program": "dft", "known_error": "On metals of V to Ni other than oxides and halides in our tests, it told rightly whether a magnet has a net moment or is an antiferromagnet in 82 of 96, made strong magnets' net moments 14% too large on average, and gave moments to 13 of 22 that have no magnetic order. Its competing phases and elements may have used any of our builds. Put on one zero, their energies agreed within 0.13 meV per atom in nine of ten, but about one magnetic run in fifty ended in another state."}, "notes": ["The moments are spins alone, and a site's is that within a sphere whose radius is about 0.4 of its atom's shortest bond.", "A label such as V2 counts that element's sites, in the structure's order.", "Plain r²SCAN's moments in the antiferromagnetic metals that we tested were about right where the measured ones are large, but 1 to 2 μB too high where those are about 2 μB or less. Plain r²SCAN also gives moments, small or large, to many metals that have no magnetic order."], "caution": "Some of these results are doubtful; see the notes after them.", "structure": {"cell": {"a": 9.715, "c": 3.471}, "sites": [["V", "2a", 0, 0, 0], ["V", "8h", 0.3072, 0.3772, 0], ["Cu", "8h", 0.105, 0.5864, 0], ["Si", "8h", 0.0642, 0.2436, 0]], "relaxed_in": "r²SCAN", "starting_structure": "a guess, made by putting other elements into another crystal's structure, and relaxing or resizing it with learned potentials"}, "values": {"magnetic_order": "antiferromagnetic", "kind_of_order_is_decided_in_this_method": false, "net_moment_μB_per_formula_unit": 0.0, "site_moments_μB": {"V2": [0.42, -0.42, 0.15, -0.15]}, "list_of_orders": [{"order": "the ground state's order (spins opposed in all of the V2–V2 pairs at 3.22 Å)", "energy_meV_per_magnetic_atom": -3.4}, {"order": "spins opposed in all of the V1–V2 pairs at 2.82 Å and all of the V2–V2 pairs at 3.22 Å", "energy_meV_per_magnetic_atom": -1.9}, {"order": "no moments", "energy_meV_per_magnetic_atom": 0}]}, "ground_state": {"method": "r²SCAN", "program": "dft", "energy_above_hull_meV_per_atom": 58}, "notes_on_the_results": {"notes": ["By their coarse meshes of k-points, the list's energies can be several meV off.", "The magnetic order is undecided, since the lowest states are too close to rank with confidence. The values are for one of them. Spins are opposed in all of the V2–V2 pairs at 3.22 Å and in none at 3.47 Å. The spins form alternating (110) layers, 2.5 to 4.3 Å apart. Only some starts reach its moments, and DFT often gives such a metal moments that the real one lacks, so this one's may not be real.", "This is the lowest state found from 11 collinear starts. The list's distances and energies, per magnetic atom, are from rougher runs with fewer k-points, on the structure relaxed from parallel spins. With the full k-points, and relaxed only where that promised a gain, this state lies 3.1 meV per magnetic atom below the state without moments. Relaxing this order promised next to no gain, so its structure is the one to which the parallel start relaxed. The atoms that count as magnetic here are 2/5 of the V."]}}